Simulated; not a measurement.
{"series": "Re in place of Mo at the dislocations of Mo", "what_changes": "the dislocation", "about": "These values are gathered from the members' own records, and the series may have further members that aren't given here. A pair of members is compared in the methods that have both. The methods disagree on it if two put it in opposite orders, each by more than any stated margin, and it's otherwise too close to tell if one is within that margin. Signs are counted likewise. A percentage is null where the mean size is within the margin. Agreement between methods doesn't show that they're right.", "quantities": [{"quantity": "the binding energy at the best place found, in eV (positive for attraction)", "methods_and_checks": ["Plane-wave PAW DFT, on periodic arrays of dislocations 1 to 4 nm apart. PBEsol relaxed the structures, or RPBE those of Fe, Co and Ni, and the other methods are single points. This kind of calculation narrowly missed its check against measurements. r²SCAN gave 9 of 13 bindings within a factor of 1.5 (median error 18%), while H in Al, N in Fe, O in Ta and Ag in Al were 36 to 70% too weak. Differences between like cases had 13 of 16 signs right, but a median error of 53%, where 50% was allowed. That covers only the hosts Al, Fe, Ni, Cu, Ag, Ta and W."], "members": [{"member": "1/2⟨111⟩ edge dislocation", "PBEsol": 0.28, "r²SCAN": 0.3, "RPBE": 0.29}, {"member": "1/2⟨111⟩ screw dislocation", "PBEsol": 0.13, "r²SCAN": 0.09, "RPBE": 0.11}, {"member": "1/2⟨111⟩ 71° mixed dislocation", "PBEsol": 0.24, "r²SCAN": 0.23, "RPBE": 0.23}, {"member": "⟨100⟩ edge dislocation", "PBEsol": 0.46, "r²SCAN": 0.5, "RPBE": 0.47}], "agreement": {"margin": 0.03, "all methods": {"on_each_member's_sign": {"agree": 4, "disagree": 0}, "on_each_pair's_order": {"agree": 6, "disagree": 0}}, "r²SCAN against PBEsol": {"on_each_member's_sign": {"agree": 4, "disagree": 0}, "on_each_pair's_order": {"agree": 6, "disagree": 0}, "mean_difference": 0.0025, "mean_absolute_difference_as_percent_of_the_mean_size": 9.9, "mean_absolute_difference_in_changes_between_members_as_percent_of_their_mean_size": 26.2}, "RPBE against PBEsol": {"on_each_member's_sign": {"agree": 4, "disagree": 0}, "on_each_pair's_order": {"agree": 6, "disagree": 0}, "mean_difference": -0.0025, "mean_absolute_difference_as_percent_of_the_mean_size": 4.5, "mean_absolute_difference_in_changes_between_members_as_percent_of_their_mean_size": 10.7}}}]}